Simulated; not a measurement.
{"formula": "RaEuCl4", "space_group": "P4/mmm", "property": "magnetic ground state among collinear orders", "method": {"name": "r²SCAN+rVV10", "program": "dft", "known_error": "On compounds whose moments are Eu's in our tests, it told rightly whether a magnet has a net moment or is an antiferromagnet in 40 of 65, gave a net moment to 25 of the 51 antiferromagnets, and gave moments to all 6 that have no magnetic order."}, "notes": ["The moments are spins alone, and a site's is that within a sphere whose radius is about 0.4 of its atom's shortest bond.", "The values with spin–orbit coupling rest on a further run, with no atom moved and the spins started along c. All the others leave it out.", "Nearly all the compounds of Ra from which the hull is built are copies of like elements' compounds, so a missing competing phase is likelier than usual.", "r²SCAN can make the volume of a compound of divalent Eu 5% too small.", "r²SCAN puts europium's filled 4f states too high, so the real gap may be much wider than r²SCAN's.", "With spin–orbit coupling a gap in r²SCAN+rVV10 is usually too narrow, so it needn't be nearer the real one than the gap without."], "caution": "Some of these results are doubtful; see the notes after them.", "values": {"magnetic_order": "ferromagnetic", "kind_of_order_is_decided_in_this_method": false, "net_moment_μB_per_formula_unit": 7.0, "magnetisation_T": 0.44, "site_moments_μB": {"Eu": 6.91}, "with_spin_orbit": {"sizes_of_spin_moments_μB": {"Eu": 6.88}, "net_spin_moment_μB_per_formula_unit": 6.98}, "without_it_on_the_same_k_points": {"sizes_of_spin_moments_μB": {"Eu": 6.91}, "net_spin_moment_μB_per_formula_unit": 7.0}, "list_of_orders": [{"order": "parallel spins", "energy_meV_per_magnetic_atom": 0}, {"order": "spins opposed in none of the Eu–Eu pairs at 5.05 Å and all at 7.28 Å", "energy_meV_per_magnetic_atom": 0.0}, {"order": "spins opposed in half of the Eu–Eu pairs at 5.05 Å and none at 7.28 Å", "energy_meV_per_magnetic_atom": 0.7}, {"order": "spins opposed in half of the Eu–Eu pairs at 5.05 Å and all at 7.28 Å", "energy_meV_per_magnetic_atom": 0.7}, {"order": "spins opposed in all of the Eu–Eu pairs at 5.05 Å and half at 7.28 Å", "energy_meV_per_magnetic_atom": 1.2}]}, "structure": {"cell": {"a": 5.055, "c": 7.278}, "sites": [["Ra", "1a", 0, 0, 0], ["Eu", "1d", 0.5, 0.5, 0.5], ["Cl", "4i", 0, 0.5, 0.2681]], "relaxed_in": "r²SCAN+rVV10", "starting_structure": "a guess, made by putting other elements into another crystal's structure, with its cell estimated from like compounds, by learned potentials and a fit to DFT's volumes"}, "ground_state": {"method": "r²SCAN+rVV10", "program": "dft", "energy_above_hull_meV_per_atom": 42}, "notes_on_the_results": {"notes": ["By their coarse meshes of k-points, the list's energies can be several meV off.", "The magnetic order is undecided, since the lowest states are too close to rank with confidence. One of them has opposed spins and no net moment, and the values are for another.", "This is the lowest state found from 11 collinear starts. The list's distances and energies, per Eu, are from rougher runs with fewer k-points, on the structure relaxed from parallel spins. With the full k-points, and relaxed only where that promised a gain, the best other state lies within 0.1 meV per Eu of it. The gap depends on the order: in r²SCAN+rVV10 and on the same k-points, another state, with opposed spins and no net moment, has a gap that is 0.10 eV wider. In the rougher runs, an opposed order at +1.3 meV per Eu has a gap in r²SCAN+rVV10 that is 0.16 eV wider than parallel spins'. The list leaves out further states, from +1.3 up."]}}